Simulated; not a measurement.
{"formula": "BaAu10In2", "space_group": "Fmmm", "property": "plasma frequency and Fermi velocity", "method": {"name": "r²SCAN", "program": "The DFT code and BoltzTraP2 26.3.1", "known_error": "In our tests on 28 metals, its plasma frequencies missed the measured ones by 13% in the median and were mostly too high, most of all in the magnets Fe and FeSn, at 1.7 and 2.6 times the measured."}, "notes": ["BoltzTraP2 interpolated the bands from 1057 irreducible k-points. The sums over the Fermi surface are at 300 K, without spin–orbit coupling. The plasma frequency is Drude's, unscreened. All electrons are taken to have one mean free path λ, which isn't calculated. Correlations that make electrons heavier are left out."], "values": {"plasma_frequency_eV": 4.43, "rms_fermi_velocity_1e5_m_per_s": 7.98, "resistivity_times_mean_free_path_1e-16_ohm_m2": 21.0, "lowest_plasma_frequency_eV": 3.74, "highest_plasma_frequency_eV": 4.84, "resistivity_times_mean_free_path_along_best_axis_1e-16_ohm_m2": 17.4, "resistivity_times_mean_free_path_along_worst_axis_1e-16_ohm_m2": 28.2}, "structure": {"cell": {"a": 5.763, "b": 12.529, "c": 14.835}, "sites": [["Ba", "4a", 0, 0, 0], ["Au", "8e", 0.25, 0.25, 0], ["Au", "16m", 0, 0.1105, 0.3898], ["Au", "16m", 0, 0.1762, 0.1701], ["In", "8d", 0.25, 0, 0.25]], "relaxed_in": "r²SCAN", "starting_structure": "a guess, made by putting other elements into a known structure and scaling its cell"}, "ground_state": {"method": "r²SCAN", "program": "dft", "energy_above_hull_meV_per_atom": 60, "magnetic_order": "none"}, "notes_on_the_results": {"notes": ["The plasma frequency is 4.84 eV along a, 4.64 along b and 3.74 along c, with a root mean square of 4.43. On their own k-mesh, these sums have 0.24 states per eV and atom at the Fermi level.", "The resistivity times λ is 17.4 × 10⁻¹⁶ Ω m² along a, 20.0 along b and 28.2 along c, with a harmonic mean of 21.0."]}, "run_times": {"this_property": ["r²SCAN single point with band energies, 8 runs (13 atoms, 160 k-points): from 17 s (bands at 345 k-points) to 54 s (bands at 320 k-points) on 16 vCPUs, summing to 4.0 min.", "BoltzTraP2, band interpolation and Boltzmann transport, 4 runs (13 atoms, 5 bands): from 5 s (57 irreducible k-points) to 10 s (1,057 irreducible k-points) on 4 vCPUs (AMD EPYC), summing to 27 s.", "Together these used 66 vCPU-minutes."]}}